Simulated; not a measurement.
{"material": "P6/mmm YGa₂(0001) on R-3c AlF₃(01-12)", "family": "metals on semiconductors and insulators", "design": {"substrate": "AlF3", "film": "YGa2", "fit": 1}, "method": "One abrupt interface between two stoichiometric slabs in vacuum, at 0 K, with the film strained to the substrate. Indices are on the axes of each space group's standard setting. Each crystal was relaxed beforehand in r²SCAN+rVV10 in VASP. The learned potential PET-MAD ranked its faces and endings, and with D3 chose the arrangement, and but for magnetic metals and some other magnets set the film's thinning and inner displacements and each slab's far face, which DFT holds as they are. r²SCAN+rVV10 in our DFT code (PAW, 480 eV, dipole correction) relaxed up to 6 Å on each side of the interface, and the same atoms of each slab alone, for up to three pairs of endings. The values are those of the pair with the highest work of separation less the cost of its two cuts, which is the potential's less what the bare slabs gain in DFT. Band edges are those of the unstrained bulk crystals in HSE06, plus any spin–orbit shift from r²SCAN in VASP, lined up by the atoms' potentials in each slab's middle, and followed to the interface along any field there.", "check_against_measurements": {"summary": "The barriers were compared with published measurements on 249 pairs, whatever face was measured and with a pair's two barriers related by its measured gap, and were 0.45 eV off for electrons and 0.53 for holes (root mean square), with the largest misses on wide gaps. Their differences between two substrates under one metal beat predicting none, though for electrons only narrowly without the gaps of over 5 eV, but those between two metals on one substrate didn't: they were 0.44 eV off against 0.38, though 70% of those measured at 0.2 eV or more had the right sign. The works were compared with those of 62 pairs, mostly from liquid drops on ceramics or glass and then raised by 28% (the median by which the solid metals' calculated surface energies exceed their liquids' measured surface tensions), and were 0.76 J/m² too high on average, most of all on nitrides, SiC and diamond, and their differences were worse than predicting none (1.04 against 0.54 J/m²). The dipole is unchecked. Where two metals' barriers were calculated to differ by 0.65 eV or more, the measured difference was typically a third of that, so a ranking of metals is the calculation's, and may not hold in real contacts. The 25 electron barriers that were calculated at 0.6 eV or less, with 1.5 eV or more for holes, were 0.5 eV too low on average. About a fifth of the library was added after this comparison: most of its magnets, ordered alloys and semimetals, every crystal of over 24 atoms, and those with Pr, Nd or a noble gas. Eleven electron barriers with those metals, seven of them Cr's, were then 0.77 eV off, or 0.43 without Cr on BN, which was 2.2 eV too low. Three more were stopped unfinished.", "properties": {"electron barrier": {"bar": "missed, with an error in a change of substrate of 0.63 eV, against a bar of 0.40 and 1.31 for predicting no change", "least_change_taken_as_resolved": "0.65 eV"}, "hole barrier": {"bar": "missed, with an error in a change of substrate of 0.80 eV, against a bar of 0.40 and 1.71 for predicting no change", "least_change_taken_as_resolved": "0.8 eV"}}, "failed": {"a barrier's change between two metals on one substrate": "an error of 0.44 eV, against a bar of 0.40 and 0.38 for predicting no change", "work of separation": "an error in a change of 1.04 J/m², against a bar of 0.45 and 0.54 for predicting no change"}}, "known_limit": "Against measurements of liquid metals on crystals with a gap, this method's works of separation did worse than predicting no change. They are those of ideal, clean faces, and can be many times the measured ones, above all on diamond, SiC and nitrides. Our DFT code often warns that a k-mesh, which is shifted off Γ, lacks the crystal's symmetry. For 107 bulk crystals with that warning, the HSE06 gaps were within 0.1 eV of VASP's. Its effect on the slabs is untested.", "warnings": ["Nothing tests how far the two crystals would react in time, or whether this interface could be grown. Other faces, endings or oxygen contents can give very different values."], "caution": "Some of these results are doubtful; see the notes after them.", "substrate": {"formula": "AlF3", "space_group": "R-3c", "lattice_lengths_A": [4.795, 4.795, 12.48], "face": "(01-12)", "cells_in_the_ending": 1, "outer_planes_before_relaxing": "F, F₂ at 1.4 Å, Al₂ at 1.7 Å, F₂ at 2.1 Å (the cut goes through a plane of F₂, and leaves it partly filled, with F)", "on_the_relaxed_bare_face": "each element's outermost atom lies at a depth of 0.0 Å for F and 1.6 Å for Al", "hse06_gap_eV": 10.75, "r2scan_rvv10_gap_without_spin_orbit_coupling_eV": 9.22, "spin_orbit_coupling_included": false, "bare_ionisation_energy_eV": 13.57, "bare_electron_affinity_eV": 2.82}, "film": {"formula": "YGa2", "space_group": "P6/mmm", "lattice_lengths_A": [4.164, 4.164, 4.111], "face": "(0001)", "cells_in_the_ending": 1, "outer_planes_before_relaxing": "Y, Ga₂ at 2.1 Å", "on_the_relaxed_bare_face": "each element's outermost atom lies at a depth of 0.0 Å for Y and 1.9 Å for Ga", "note": "The lattice lengths are the unstrained crystal's, and the bare levels the strained film's.", "bare_work_function_eV": 3.76}, "fit": "5 cells of YGa₂(0001) on 3 of AlF₃(01-12), with [1-100] along [20-2-1], in 71.9 Å² and 189 atoms; the film is strained by +0.7% and −4.9% in the plane and +2.4% along its normal", "values": {"electron_barrier_eV": 3.07, "hole_barrier_eV": 7.68, "work_of_separation_J_per_m2": 1.52, "shortest_distance_across_A": 2.25, "interface_dipole_eV": -2.13}, "standard_errors": {}, "definitions": {"electron_barrier_eV": "The substrate's conduction edge less the Fermi level.", "hole_barrier_eV": "The Fermi level less the substrate's valence edge.", "work_of_separation_J_per_m2": "The energy to part the interface into two relaxed slabs, with the film still strained.", "shortest_distance_across_A": "The shortest distance between an atom of the substrate and one of the film.", "interface_dipole_eV": "How far joining raises the film's levels against the substrate's, from where a common vacuum level puts them."}, "search": ["the learned potential PET-MAD, with D3's dispersion, relaxed 32 placings of 2 pairs of endings, and has a work of separation of 1.52 J/m² for this one", "AlF₃ ends, before relaxing and in one cell of its face, in F, F₂ at 1.4 Å, Al₂ at 1.7 Å, F₂ at 2.1 Å (the cut goes through a plane of F₂, and leaves it partly filled, with F)", "YGa₂ ends, before relaxing and in one cell of its face, in Y, Ga₂ at 2.1 Å"], "other_endings": ["in the same DFT with YGa₂ ending in Ga₂, Y at 2.1 Å, which ranks 1.03 J/m² behind: electron barrier 2.82 eV, hole barrier 7.93 eV, dipole −0.86 eV and work of separation 0.48 J/m², with a bare work function of 4.78 eV for YGa₂ and Ga–F nearest across (its joined cell's furthest atom, of Ga, moved 0.64 Å)"], "bonding": "shortest distance across 2.25 Å (Y–F, the film's atom first); contacts within 1.17 times their covalent radii and 0.7 Å of both atoms' shortest: Y–F 15.3 per nm² at 2.25–2.77 Å", "structure": {"cell_A": [[4.795, 4.997, 0.0], [-9.59, 4.997, 0.0], [0.0, 0.0, 46.08]], "symbols": "F F F Al Al F F F F F F Al Al F F F F F F Al Al F F F F F F Al Al F F F F F F Al Al F F F F F F Al Al F F F F F F Al Al F F F F F F Al Al F F F F F F Al Al F F F F F F Al Al F F F F F F Al Al F F F F F F Al Al F F F F F F Al Al F F F F F F Al Al F F F F F F Al Al F F F F F F Al Al F F F F F F Al Al F F F F F F Al Al F F F Ga Ga Y Ga Ga Y Ga Ga Y Ga Ga Y Ga Ga Y Ga Ga Y Ga Ga Y Ga Ga Y Ga Ga Y Ga Ga Y Ga Ga Y Ga Ga Y Ga Ga Y Ga Ga Y Ga Ga Y", "substrate_atoms": 144, "positions_from_the_learned_potential_A": [[-0.48, 6.12, 7.01], [-3.28, 7.04, 8.39], [-8.48, 4.5, 8.33], [0.03, 5.98, 8.59], [-2.4, 8.46, 8.94], [-6.16, 4.88, 9.05], [-0.94, 7.48, 9.1], [-2.94, 8.39, 10.58], [-4.33, 5.88, 10.44], [-5.76, 4.3, 11.88], [-1.44, 6.81, 11.88], [-2.39, 8.29, 12.28], [0.01, 5.79, 12.2], [-3.84, 7.27, 12.6], [-8.15, 4.77, 12.6], [-0.48, 5.69, 13.98], [-1.91, 8.19, 13.98], [-3.35, 6.61, 15.36], [-3.84, 9.11, 15.36], [-0.0, 5.59, 15.71], [-2.4, 8.09, 15.71], [-6.24, 4.57, 16.06], [-0.96, 7.07, 16.06], [-2.88, 7.99, 17.43], [-4.31, 5.49, 17.43], [-5.75, 3.91, 18.81], [-1.44, 6.41, 18.81], [-2.4, 7.89, 19.16], [-0.0, 5.39, 19.16], [-3.84, 6.87, 19.51], [-8.15, 4.38, 19.51], [-0.48, 5.29, 20.89], [-1.91, 7.79, 20.89], [-3.35, 6.19, 22.26], [-3.87, 8.69, 22.28], [-0.01, 5.18, 22.63], [-2.41, 7.69, 22.58], [-6.25, 4.17, 23.0], [-0.97, 6.67, 23.0], [-2.97, 7.57, 24.32], [-4.28, 5.12, 24.39], [-5.64, 3.37, 25.55], [-1.5, 5.89, 25.66], [-2.32, 7.45, 25.92], [-4.86, 4.92, 26.13], [-3.76, 6.48, 26.54], [-3.17, 8.97, 26.45], [-1.77, 7.34, 27.69], [-5.28, 6.12, 7.01], [1.52, 2.05, 8.39], [1.11, 4.5, 8.33], [-4.76, 5.98, 8.59], [2.39, 3.46, 8.94], [3.43, 4.88, 9.05], [-5.74, 7.48, 9.1], [1.85, 3.39, 10.58], [0.47, 0.88, 10.44], [3.83, 4.3, 11.88], [-6.24, 6.81, 11.88], [2.4, 3.29, 12.28], [-4.79, 5.79, 12.2], [0.96, 2.27, 12.6], [1.44, 4.77, 12.6], [-5.28, 5.69, 13.98], [2.88, 3.19, 13.98], [1.44, 1.61, 15.36], [0.96, 4.11, 15.36], [-4.8, 5.59, 15.71], [2.4, 3.09, 15.71], [3.35, 4.57, 16.06], [-5.75, 7.07, 16.06], [1.91, 2.99, 17.43], [-9.11, 5.49, 17.43], [-5.75, 8.91, 18.81], [-6.24, 6.41, 18.81], [2.4, 2.89, 19.16], [-4.8, 5.39, 19.16], [0.96, 1.88, 19.51], [1.44, 4.38, 19.51], [-5.28, 5.29, 20.89], [-6.71, 7.79, 20.89], [-8.16, 6.19, 22.3], [0.93, 3.7, 22.27], [-4.81, 5.19, 22.62], [2.38, 2.69, 22.58], [3.33, 4.17, 23.0], [-5.77, 6.67, 23.0], [1.85, 2.61, 24.31], [-9.14, 5.04, 24.42], [-5.68, 8.34, 25.8], [-6.32, 5.92, 25.6], [-7.21, 7.42, 25.95], [-4.83, 9.92, 26.2], [0.83, 1.55, 26.4], [1.53, 3.93, 26.46], [-6.9, 7.1, 27.74], [-0.48, 1.12, 7.01], [-3.28, 2.05, 8.39], [-3.69, 4.5, 8.33], [0.03, 0.99, 8.59], [-2.4, 3.46, 8.94], [-1.37, 4.88, 9.05], [-0.94, 2.48, 9.1], [-2.94, 3.39, 10.58], [0.47, 5.88, 10.44], [-0.96, 4.3, 11.88], [-1.44, 1.81, 11.88], [-2.39, 3.29, 12.28], [0.01, 0.79, 12.2], [-3.84, 2.27, 12.6], [-3.35, 4.77, 12.6], [-0.48, 0.69, 13.98], [-1.91, 3.19, 13.98], [1.44, 6.61, 15.36], [-3.84, 4.11, 15.36], [-0.0, 0.59, 15.71], [-2.4, 3.09, 15.71], [-1.44, 4.57, 16.06], [-0.96, 2.07, 16.06], [-2.88, 2.99, 17.43], [0.48, 5.49, 17.43], [-0.96, 3.91, 18.81], [-1.44, 1.41, 18.81], [-2.4, 2.89, 19.16], [-0.0, 0.4, 19.16], [0.96, 6.87, 19.51], [-3.35, 4.38, 19.51], [-0.48, 0.3, 20.89], [-1.91, 2.8, 20.89], [1.44, 6.19, 22.29], [-3.86, 3.69, 22.28], [-0.02, 0.18, 22.63], [-2.41, 2.68, 22.59], [-1.46, 4.16, 23.01], [-0.98, 1.67, 23.02], [-2.97, 2.58, 24.33], [0.49, 5.08, 24.42], [-0.89, 3.35, 25.66], [-1.53, 0.88, 25.71], [-2.37, 2.43, 25.95], [-0.07, 4.87, 26.18], [0.93, 6.51, 26.51], [-3.21, 3.99, 26.46], [-1.95, 2.32, 27.74], [-8.84, 4.93, 39.07], [3.31, 5.64, 39.07], [-5.64, 8.28, 37.16], [-8.83, 4.93, 35.08], [3.31, 5.64, 35.09], [-5.62, 8.28, 33.02], [-8.82, 4.97, 31.02], [3.3, 5.69, 30.87], [-5.64, 8.46, 29.02], [-2.12, 2.93, 39.07], [-4.36, 3.64, 39.07], [1.08, 6.29, 37.16], [-2.12, 2.93, 35.08], [-4.36, 3.64, 35.09], [1.05, 6.23, 33.03], [-2.18, 2.95, 31.24], [-4.35, 3.64, 30.5], [1.07, 6.19, 28.89], [1.71, 3.93, 39.07], [-0.53, 4.64, 39.07], [0.12, 2.29, 37.16], [1.72, 3.93, 35.08], [-0.52, 4.64, 35.09], [0.12, 2.3, 33.03], [1.67, 3.96, 30.93], [-0.62, 4.63, 30.68], [0.12, 2.24, 28.82], [-5.0, 5.93, 39.07], [-7.24, 6.64, 39.07], [-6.6, 4.29, 37.16], [-5.0, 5.93, 35.08], [-7.24, 6.64, 35.09], [-6.57, 4.28, 32.99], [-4.98, 5.94, 30.92], [-7.22, 6.68, 31.0], [-6.64, 4.45, 28.77], [-1.16, 6.93, 39.07], [-3.4, 7.64, 39.07], [-2.76, 5.29, 37.16], [-1.16, 6.93, 35.08], [-3.4, 7.64, 35.09], [-2.79, 5.31, 32.98], [-1.13, 6.95, 31.13], [-3.35, 7.66, 30.72], [-2.77, 5.36, 28.63]], "relaxed_positions_A": [[-0.48, 6.12, 7.01], [-3.28, 7.04, 8.39], [-8.48, 4.5, 8.33], [0.03, 5.98, 8.59], [-2.4, 8.46, 8.94], [-6.16, 4.88, 9.05], [-0.94, 7.48, 9.1], [-2.94, 8.39, 10.58], [-4.33, 5.88, 10.44], [-5.76, 4.3, 11.88], [-1.44, 6.81, 11.88], [-2.39, 8.29, 12.28], [0.01, 5.79, 12.2], [-3.84, 7.27, 12.6], [-8.15, 4.77, 12.6], [-0.48, 5.69, 13.98], [-1.91, 8.19, 13.98], [-3.35, 6.61, 15.36], [-3.84, 9.11, 15.36], [0.0, 5.59, 15.71], [-2.4, 8.09, 15.71], [-6.24, 4.57, 16.06], [-0.96, 7.07, 16.06], [-2.88, 7.99, 17.43], [-4.31, 5.49, 17.43], [-5.75, 3.91, 18.81], [-1.44, 6.41, 18.81], [-2.4, 7.89, 19.16], [0.0, 5.39, 19.16], [-3.84, 6.87, 19.51], [-8.15, 4.38, 19.51], [-0.48, 5.29, 20.89], [-1.91, 7.79, 20.89], [-3.36, 6.21, 22.26], [-3.86, 8.71, 22.27], [-0.01, 5.19, 22.65], [-2.41, 7.7, 22.6], [-6.25, 4.18, 22.97], [-0.97, 6.69, 22.97], [-2.94, 7.6, 24.31], [-4.31, 5.14, 24.4], [-5.64, 3.4, 25.55], [-1.48, 5.93, 25.61], [-2.3, 7.47, 25.94], [-4.85, 4.95, 26.18], [-3.74, 6.5, 26.5], [-3.16, 9.0, 26.45], [-1.77, 7.33, 27.68], [-5.28, 6.12, 7.01], [1.52, 2.05, 8.39], [1.11, 4.5, 8.33], [-4.76, 5.98, 8.59], [2.39, 3.46, 8.94], [3.43, 4.88, 9.05], [-5.74, 7.48, 9.1], [1.85, 3.39, 10.58], [0.47, 0.88, 10.44], [3.83, 4.3, 11.88], [-6.24, 6.81, 11.88], [2.4, 3.29, 12.28], [-4.79, 5.79, 12.2], [0.96, 2.27, 12.6], [1.44, 4.77, 12.6], [-5.28, 5.69, 13.98], [2.88, 3.19, 13.98], [1.44, 1.61, 15.36], [0.96, 4.11, 15.36], [-4.8, 5.59, 15.71], [2.4, 3.09, 15.71], [3.35, 4.57, 16.06], [-5.75, 7.07, 16.06], [1.91, 2.99, 17.43], [-9.11, 5.49, 17.43], [-5.75, 8.91, 18.81], [-6.24, 6.41, 18.81], [2.4, 2.89, 19.16], [-4.8, 5.39, 19.16], [0.96, 1.88, 19.51], [1.44, 4.38, 19.51], [-5.28, 5.29, 20.89], [-6.71, 7.79, 20.89], [-8.17, 6.2, 22.28], [0.94, 3.71, 22.26], [-4.8, 5.2, 22.65], [2.38, 2.69, 22.59], [3.32, 4.18, 22.97], [-5.77, 6.68, 22.97], [1.86, 2.61, 24.29], [-9.16, 5.04, 24.42], [-5.7, 8.34, 25.77], [-6.34, 5.93, 25.6], [-7.22, 7.42, 25.96], [-4.87, 9.93, 26.25], [0.8, 1.58, 26.35], [1.53, 3.96, 26.37], [-6.97, 7.14, 27.73], [-0.48, 1.12, 7.01], [-3.28, 2.05, 8.39], [-3.69, 4.5, 8.33], [0.03, 0.99, 8.59], [-2.4, 3.46, 8.94], [-1.37, 4.88, 9.05], [-0.94, 2.48, 9.1], [-2.94, 3.39, 10.58], [0.47, 5.88, 10.44], [-0.96, 4.3, 11.88], [-1.44, 1.81, 11.88], [-2.39, 3.29, 12.28], [0.01, 0.79, 12.2], [-3.84, 2.27, 12.6], [-3.35, 4.77, 12.6], [-0.48, 0.69, 13.98], [-1.91, 3.19, 13.98], [1.44, 6.61, 15.36], [-3.84, 4.11, 15.36], [0.0, 0.59, 15.71], [-2.4, 3.09, 15.71], [-1.44, 4.57, 16.06], [-0.96, 2.07, 16.06], [-2.88, 2.99, 17.43], [0.48, 5.49, 17.43], [-0.96, 3.91, 18.81], [-1.44, 1.41, 18.81], [-2.4, 2.89, 19.16], [0.0, 0.4, 19.16], [0.96, 6.87, 19.51], [-3.35, 4.38, 19.51], [-0.48, 0.3, 20.89], [-1.91, 2.8, 20.89], [1.43, 6.2, 22.26], [-3.86, 3.71, 22.27], [-0.02, 0.19, 22.67], [-2.42, 2.69, 22.6], [-1.45, 4.17, 22.98], [-0.98, 1.68, 22.99], [-2.98, 2.58, 24.31], [0.49, 5.07, 24.39], [-0.9, 3.37, 25.58], [-1.55, 0.91, 25.65], [-2.38, 2.45, 25.95], [-0.07, 4.88, 26.16], [0.93, 6.51, 26.5], [-3.2, 4.01, 26.4], [-1.95, 2.36, 27.72], [-8.85, 4.94, 39.1], [3.3, 5.65, 39.1], [-5.65, 8.3, 37.19], [-8.84, 4.94, 35.11], [3.3, 5.65, 35.12], [-5.63, 8.32, 33.03], [-8.81, 4.97, 30.99], [3.3, 5.68, 30.91], [-5.65, 8.41, 29.04], [-2.13, 2.94, 39.1], [-4.37, 3.65, 39.1], [1.07, 6.3, 37.19], [-2.13, 2.94, 35.11], [-4.37, 3.65, 35.12], [1.06, 6.26, 33.03], [-2.16, 2.95, 31.15], [-4.36, 3.63, 30.62], [1.06, 6.23, 28.9], [1.7, 3.94, 39.1], [-0.54, 4.65, 39.1], [0.11, 2.3, 37.19], [1.71, 3.94, 35.11], [-0.53, 4.65, 35.12], [0.1, 2.32, 33.07], [1.66, 3.95, 30.87], [-0.6, 4.65, 30.82], [0.09, 2.21, 28.84], [-5.01, 5.94, 39.1], [-7.25, 6.65, 39.1], [-6.61, 4.3, 37.19], [-5.01, 5.94, 35.11], [-7.25, 6.65, 35.12], [-6.58, 4.29, 33.04], [-4.99, 5.94, 30.94], [-7.23, 6.67, 31.1], [-6.61, 4.39, 28.85], [-1.17, 6.94, 39.1], [-3.41, 7.65, 39.1], [-2.77, 5.3, 37.19], [-1.17, 6.94, 35.11], [-3.41, 7.65, 35.12], [-2.8, 5.29, 33.03], [-1.16, 6.94, 31.13], [-3.37, 7.66, 30.78], [-2.79, 5.35, 28.71]], "largest_force_eV_per_A": 0.171}, "notes_on_the_results": {"warnings": ["AlF₃'s bare levels, and so the dipole, are those of its partly filled plane, and may be far from a real surface's. So may the line-up, where the crystals hardly bond."]}, "run_times": ["structure search with the learned potential PET-MAD and D3 (189 atoms): 794 s on 16 vCPUs (AMD EPYC).", "r²SCAN+rVV10 potentials and edges of a bulk crystal in our DFT code (8 atoms): 9 s on 16 vCPUs (AMD EPYC).", "HSE06 band edges of a bulk crystal in our DFT code (8 atoms): 10 s on 16 vCPUs (Intel Xeon).", "r²SCAN+rVV10 relaxation of a slab in our DFT code, 4 runs (45 to 189 atoms): 53 to 1,160 s each on 16 vCPUs (Intel Xeon).", "r²SCAN+rVV10 single point of a slab in our DFT code (189 atoms): 342 s on 60 vCPUs (Intel Xeon).", "r²SCAN+rVV10 single point of a slab in our DFT code, 3 runs (45 to 144 atoms): 71 to 261 s each on 16 vCPUs (AMD EPYC, Intel Xeon).", "r²SCAN+rVV10 relaxation of a slab in our DFT code, 2 runs (189 atoms): 1,913 to 3,636 s each on 16 vCPUs (Intel Xeon).", "r²SCAN+rVV10 single point of a slab in our DFT code (189 atoms): 1,137 s on 60 vCPUs (Intel Xeon)."]}